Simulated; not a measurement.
{"formula": "Bi6ZnO4(AsO4)4", "space_group": "P1", "property": "Bader charges", "method": {"name": "r²SCAN, with Bader's analysis of the density", "program": "our DFT code", "known_error": "In our tests on over 100 crystals, our DFT code's and VASP's mean charges of an element differed by 0.01 e in the median, and by about 0.3 e at most, in perchlorates, where our DFT code's match a calculation with all the electrons."}, "notes": ["Sites are numbered by element in the order of the structure's list, and are given only where an element's atoms differ by 0.05 e or more.", "A Bader charge is not an oxidation state: in a salt it's usually smaller, and in an alloy it also counts how the atoms share the space.", "Our own script averages the atoms' charges, and gives any maximum of the density on a bond between two like atoms of a non-metal or metalloid to those atoms.", "The values leave out spin–orbit coupling.", "The remaining notes are on the crystal's structure and ground state.", "With spin–orbit coupling a gap in r²SCAN is usually too narrow, so it needn't be nearer the real one than the gap without."], "caution": "The crystal's structure or ground state is in some doubt; see the notes after the results.", "values": {"mean_charges_e": {"Bi": 2.03, "Zn": 1.41, "As": 2.81, "O": -1.24}, "charges_of_unlike_sites_e": {"Bi1": 2.09, "Bi2": 2.0, "Bi3": 2.01, "Bi4": 1.99, "Bi5": 2.01, "Bi6": 2.1, "O1": -1.25, "O2": -1.24, "O3": -1.2, "O4": -1.25, "O5": -1.25, "O6": -1.23, "O7": -1.25, "O8": -1.25, "O9": -1.26, "O10": -1.24, "O11": -1.25, "O12": -1.24, "O13": -1.26, "O14": -1.24, "O15": -1.22, "O16": -1.24, "O17": -1.23, "O18": -1.26, "O19": -1.27, "O20": -1.22}, "mean_basin_volumes_Å3": {"Bi": 18.7, "Zn": 10.3, "As": 7.7, "O": 14.4}}, "structure": {"cell": {"a": 7.033, "b": 7.654, "c": 9.458, "alpha": 105.22, "beta": 95.47, "gamma": 112.55}, "sites": [["Bi", "1a", 0, 0, 0], ["Bi", "1a", 0.0526, 0.6395, 0.5483], ["Bi", "1a", 0.2096, 0.0744, 0.398], ["Bi", "1a", 0.6036, 0.4841, 0.7426], ["Bi", "1a", 0.7486, 0.9145, 0.5849], ["Bi", "1a", 0.8397, 0.5704, 0.1494], ["Zn", "1a", 0.4851, 0.773, 0.0287], ["As", "1a", 0.0661, 0.388, 0.8334], ["As", "1a", 0.3436, 0.5266, 0.2883], ["As", "1a", 0.4529, 0.0377, 0.8358], ["As", "1a", 0.7295, 0.1553, 0.3218], ["O", "1a", 0.0303, 0.4311, 0.0099], ["O", "1a", 0.0645, 0.1613, 0.7637], ["O", "1a", 0.0643, 0.8802, 0.178], ["O", "1a", 0.1521, 0.6085, 0.3086], ["O", "1a", 0.2429, 0.2725, 0.2249], ["O", "1a", 0.2991, 0.9369, 0.9483], ["O", "1a", 0.307, 0.5623, 0.8344], ["O", "1a", 0.3254, 0.9602, 0.6536], ["O", "1a", 0.4754, 0.5977, 0.4685], ["O", "1a", 0.5006, 0.6262, 0.1783], ["O", "1a", 0.5146, 0.0113, 0.3692], ["O", "1a", 0.5555, 0.2901, 0.9034], ["O", "1a", 0.6402, 0.9492, 0.828], ["O", "1a", 0.7209, 0.0442, 0.1381], ["O", "1a", 0.7404, 0.6885, 0.9597], ["O", "1a", 0.7473, 0.3899, 0.3567], ["O", "1a", 0.8511, 0.7379, 0.6917], ["O", "1a", 0.874, 0.3988, 0.7169], ["O", "1a", 0.947, 0.1773, 0.4329], ["O", "1a", 0.9511, 0.8129, 0.4363]], "relaxed_in": "r²SCAN", "starting_structure": "a guess, made by putting other elements into another crystal's structure, and relaxing or resizing it with learned potentials"}, "ground_state": {"method": "r²SCAN", "program": "our DFT code", "energy_above_hull_meV_per_atom": 0, "magnetic_order": "none"}, "notes_on_the_results": {"notes": ["The remaining notes are on the crystal's structure and ground state.", "The ground state's band edges weren't searched for again with spin–orbit coupling, so its gap with that may be too wide.", "Without spin–orbit coupling, a wide gap in r²SCAN of an oxide of Bi is typically within about 10% of the measured edge of absorption."]}, "run_times": {"this_property": ["Our DFT code, r²SCAN single point with Bader charges (31 atoms, 100 k-points): 55 s on 16 vCPUs (AMD EPYC)."]}}